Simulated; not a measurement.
{"series": "Local modes of N on a site of O paired with another defect, in anatase TiO₂", "what_changes": "the partner, with the pair's charge", "about": "These values are gathered from the members' own records, and the series may have further members that aren't given here. A pair of members is compared in the methods that have both. The methods disagree on it if two put it in opposite orders, each by more than any stated margin, and it's otherwise too close to tell if one is within that margin. Signs are counted likewise. A percentage is null where the mean size is within the margin. Agreement between methods doesn't show that they're right.", "quantities": [{"quantity": "the harmonic wavenumber of the highest local vibrational mode of the defect's light atoms and their neighbours, in cm⁻¹", "methods_and_checks": ["Plane-wave PAW DFT in VASP, by finite displacements, in cells of 64 to 224 sites. Each method relaxes the defect itself, on one fixed lattice. A mode counts as local only outside the host's phonon bands, so a defect with none may still vibrate faster than one whose mode lies in a gap between them. Another method's value is for the mode that is highest in r²SCAN, though it may not be that method's own highest. It's r²SCAN's value times their ratio, which may be from a smaller cell or fewer k-points. A small v is a vacancy. For modes of heavier atoms, r²SCAN passed a check against 45 measured lines in semiconductors, with none in an oxide. It found no mode for one. Its harmonic values of the rest were 2.0% off on average and 9% at worst, and its changes between defects in one host were 8% off, with the right sign in 269 of the 270 that were over 3%. HSE06 was about 2% off, and PBEsol and RPBE 3 to 4% too low."], "members": [{"member": "N_O–N_O(+2)", "note": "In r²SCAN it lies 77% above the host's phonon bands. The light atom with the largest share is N (50%), which is nearest to N at 1.23 Å and Ti at 1.99 Å.", "r²SCAN": 1567.0, "HSE06": 1636.0, "PBEsol": 1556.0, "RPBE": 1525.0}, {"member": "N_O–N_O(+4)", "note": "In r²SCAN it lies 164% above the host's phonon bands. The light atom with the largest share is N (50%), which is nearest to N at 1.11 Å and Ti at 2.42 Å.", "r²SCAN": 2340.0, "PBEsol": 2260.0, "RPBE": 2252.0}, {"member": "F_O–N_O(0)", "note": "In r²SCAN no such mode was found."}, {"member": "Mg_Ti–N_O(0)", "note": "In r²SCAN it lies 18% above the host's phonon bands. The light atom with the largest share is N (49%), which is nearest to O at 1.37 Å and Ti at 1.95 Å.", "r²SCAN": 1042.0, "HSE06": 1124.0, "RPBE": 1024.0}, {"member": "Al_Ti–N_O(+1)", "note": "In r²SCAN it lies 30% above the host's phonon bands. The light atom with the largest share is N (50%), which is nearest to O at 1.34 Å and Al at 1.88 Å.", "r²SCAN": 1152.0, "HSE06": 1234.0, "PBEsol": 1181.0, "RPBE": 1130.0}, {"member": "Al_Ti–N_O(+4)", "note": "In r²SCAN it lies 50% above the host's phonon bands. The light atom with the largest share is N (55%), which is nearest to O at 1.26 Å and O at 1.27 Å. Its form may be metastable in r²SCAN.", "r²SCAN": 1325.0, "PBEsol": 1300.0, "RPBE": 1283.0}, {"member": "N_O–Y_Ti(+1)", "note": "In r²SCAN it lies 28% above the host's phonon bands. The light atom with the largest share is N (54%), which is nearest to O at 1.35 Å and Ti at 1.97 Å.", "r²SCAN": 1136.0, "HSE06": 1209.0, "PBEsol": 1150.0, "RPBE": 1121.0}], "agreement": {"margin": 10.0, "all methods": {"on_each_member's_sign": {"agree": 6, "disagree": 0}, "on_each_pair's_order": {"agree": 14, "disagree": 0, "too_close_to_tell": 1}}, "RPBE against r²SCAN": {"on_each_member's_sign": {"agree": 6, "disagree": 0}, "on_each_pair's_order": {"agree": 14, "disagree": 0, "too_close_to_tell": 1}, "mean_difference": -37.8, "mean_absolute_difference_as_percent_of_the_mean_size": 2.7, "mean_absolute_difference_in_changes_between_members_as_percent_of_their_mean_size": 5.7}, "PBEsol against r²SCAN": {"on_each_member's_sign": {"agree": 5, "disagree": 0}, "on_each_pair's_order": {"agree": 10, "disagree": 0}, "mean_difference": -14.6, "mean_absolute_difference_as_percent_of_the_mean_size": 2.1, "mean_absolute_difference_in_changes_between_members_as_percent_of_their_mean_size": 9.1}, "HSE06 against r²SCAN": {"on_each_member's_sign": {"agree": 4, "disagree": 0}, "on_each_pair's_order": {"agree": 6, "disagree": 0}, "mean_difference": 76.5, "mean_absolute_difference_as_percent_of_the_mean_size": 6.2, "mean_absolute_difference_in_changes_between_members_as_percent_of_their_mean_size": 3.0}}}]}